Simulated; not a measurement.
{"property": "how strain changes a point defect's energies", "host": "β-Si3N4", "formula": "Si3N4", "defect": "an interstitial Ag", "symbol": "Ag_i", "method": "Plane-wave PAW DFT, in a supercell of 168 sites with one k-point away from Γ, Gaussian smearing of 0.01 eV and no symmetry, at 0 K and without vibrations, dispersion or spin–orbit coupling. Each charge starts from its own lowest site, structure and spin, which a search of many sites, rebonded shapes and random moves had found in r²SCAN and HSE06, without strain. HSE06 relaxed the atoms to 0.005 eV/Å without strain, and to 0.01 at each strain of the series. DD-r²SCAN and r²SCAN each moved the atoms again, without strain. Each method has its own lattice and elastic constants, and its cutoff's middle is 510 eV in HSE06, 570 eV in DD-r²SCAN and 570 eV in r²SCAN. DD-r²SCAN is a dielectric-dependent global hybrid on r²SCAN, whose 24.8% of exact exchange is the inverse of r²SCAN's optical permittivity. Each relaxed cell was searched for lower electronic states, with an open shell's net spin held. A strained one starts from the unstrained structure and magnetic order, so another form may come lower under strain. Dipoles come from the stress less the perfect supercell's, averaged over the defect's own symmetry. Charged formation energies have Kumagai and Oba's correction, with r²SCAN's static permittivity and its slope in the strain. Their dipoles take the band edge's own slope, in place of the program's estimated offset.", "known_error": "Against measurements, and as a share of their mean size, HSE06 missed the volumes of 12 dopants in Si, Ge, GaAs and diamond by 20% on average, the pressure shifts of 16 levels in Si, Ge, GaAs and InP by 19%, and the traceless dipoles of 6 defects in Si and diamond by 26%, with every clear sign right. Most of those levels' shifts are largely the band's own. No other host was checked, and so no oxide or nitride.", "definitions": "Strain and stress are positive in tension. The conventional cell's a lies along x and its b in the plane of x and y, and tensors are listed as xx, yy, zz, yz, xz and xy. The elastic dipole is minus the formation energy's slope in the strain, with the atoms' chemical potentials fixed. The relaxation volume is that energy's slope in the pressure, where 1 Å³ is 6.24 meV/GPa. It's the crystal's change of volume at a fixed number of sites. An atom's listed neighbours are only its nearest, and may leave out bonds that are over about a tenth longer. A charged defect's values depend on where its electrons go, and have the Fermi level tied to the valence band's top unless they name the conduction band. Where a strain splits either edge, dipoles and slopes take its mean, while the series takes the highest valence state and the lowest conduction one. Under biaxial strain the crystal is a film on the named plane with a free face, and under uniaxial stress a bar along the named direction with free sides, both by linear elasticity. Slopes are for the printed orientation under each equivalent plane or direction. The series takes at each sign the one that lowers the energy most, as if the defect could turn. Each charge is oriented and turned by itself, so the difference of two charges' printed slopes needn't be a level's. The values hold only for the printed form and its copies under the host's symmetry. Any form on an unlike site or along an unlike bond wasn't strained, though it can lie close in energy and have slopes of the other sign.", "notes": ["By the search it can also take the charge -3, at which it wasn't strained.", "All the methods share a supercell and k-point that needn't have the host's symmetry. Where an unpaired electron has nearly equal orbitals to choose from, that can pick one or turn the dipole."], "host_crystal": {"space_group": "P6_3/m", "a_b_c_Å": {"HSE06": [7.598, 7.598, 2.903], "DD-r²SCAN": [7.566, 7.566, 2.892], "r²SCAN": [7.605, 7.605, 2.906]}, "volume_per_atom_Å3": {"HSE06": 10.36, "DD-r²SCAN": 10.24, "r²SCAN": 10.4}, "bulk_modulus_GPa": {"HSE06": 257, "DD-r²SCAN": 269, "r²SCAN": 254}, "elastic_constants_in_HSE06_GPa": {"C11": 439, "C12": 199, "C13": 116, "C33": 571, "C44": 109, "C66": 120}, "band_gap_eV": {"HSE06": 5.78, "DD-r²SCAN": 7.01, "r²SCAN": 4.99}, "gap_under_pressure_meV_per_GPa": {"HSE06": 13.8, "DD-r²SCAN": 14.1, "r²SCAN": 14.4}, "dipole_to_add_per_unit_charge_for_the_conduction_band_in_HSE06_eV": [-4.3, -4.3, 21.1, 0.0, 0.0, 0.0]}, "states": [{"charge": 1, "net_spin_μB": 0, "structure_in_HSE06": {"point_group_within_0.1_Å": "-6", "in_words": "One Ag lies between the sites, with 3 N at 2.39 Å, 3 Si at 2.74 Å and 6 N at 2.81 to 2.82 Å.", "nearest_atoms_Å": ["Ag 0.00 0.00 0.00", "N 1.02 -2.16 0.01", "N -2.38 0.19 0.01", "N 1.36 1.97 0.01", "Si -0.24 2.73 0.01", "Si -2.25 -1.57 0.01", "Si 2.49 -1.16 0.01", "N -1.03 2.18 -1.45", "N 2.40 -0.20 -1.44", "N -1.38 -1.98 1.45", "N -1.37 -1.98 -1.44", "N 2.40 -0.20 1.45", "N -1.03 2.18 1.45"]}, "Bader_charges_and_volumes_in_HSE06": "Ag +0.55 e and 16.5 Å³; the perfect host's N -2.39 e and 15.7 Å³; the perfect host's Si +3.19 e and 3.2 Å³", "elastic_dipole_eV": {"HSE06": [8.7, 8.7, 1.6, 0.0, 0.0, 0.0], "DD-r²SCAN": [9.3, 9.3, 1.2, 0.0, 0.0, 0.0], "r²SCAN": [8.8, 8.8, 1.7, 0.0, 0.0, 0.0]}, "relaxation_volume_Å3": {"HSE06": 4.1, "DD-r²SCAN": 4.0, "r²SCAN": 4.1}, "relaxation_volume_with_the_Fermi_level_at_the_conduction_band_Å3": {"HSE06": 6.3, "DD-r²SCAN": 6.3, "r²SCAN": 6.5}, "slopes_of_the_formation_energy": {"meV_per_%_of_biaxial_strain": {"(0 0 1)": {"HSE06": -167, "DD-r²SCAN": -181, "r²SCAN": -168}}, "meV_per_%_of_strain_under_uniaxial_stress": {"[1 0 0], [1 1 0], [0 1 0]": {"HSE06": -48, "DD-r²SCAN": -52, "r²SCAN": -49}}}}, {"charge": 0, "net_spin_μB": 1, "structure_in_HSE06": {"point_group_within_0.04_Å": "-6", "in_words": "One Ag lies between the sites, with 3 N at 2.53 Å, 3 Si at 2.70 to 2.71 Å and 6 N at 2.86 Å. The largest moments, in μB, are 0.38 on Ag.", "nearest_atoms_Å": ["Ag 0.00 0.00 0.00", "N 1.44 2.08 0.01", "N 1.09 -2.28 0.01", "N -2.52 0.20 0.00", "Si -2.22 -1.54 0.00", "Si 2.45 -1.16 0.01", "Si -0.22 2.69 0.00", "N -1.06 2.22 1.46", "N -1.39 -2.03 -1.45", "N 2.45 -0.19 -1.45", "N -1.39 -2.03 1.46", "N -1.06 2.22 -1.45", "N 2.45 -0.19 1.46"]}, "Bader_charges_and_volumes_in_HSE06": "Ag +0.03 e and 19.3 Å³", "elastic_dipole_eV": {"HSE06": [9.8, 9.8, 3.6, 0.0, 0.0, 0.0], "DD-r²SCAN": [10.6, 10.6, 3.3, 0.0, 0.0, 0.0], "r²SCAN": [9.9, 9.9, 4.0, 0.0, 0.0, 0.0]}, "relaxation_volume_Å3": {"HSE06": 4.9, "DD-r²SCAN": 5.0, "r²SCAN": 5.1}, "slopes_of_the_formation_energy": {"meV_per_%_of_biaxial_strain": {"(0 0 1)": {"HSE06": -181, "DD-r²SCAN": -198, "r²SCAN": -182}}, "meV_per_%_of_strain_under_uniaxial_stress": {"[1 0 0], [1 1 0], [0 1 0]": {"HSE06": -52, "DD-r²SCAN": -57, "r²SCAN": -53}}}}, {"charge": -1, "net_spin_μB": 0, "structure_in_HSE06": {"point_group_within_0.1_Å": "m", "in_words": "One Ag lies between the sites, with 1 N at 2.48 Å, 1 Si at 2.49 Å, 6 N at 2.64 to 2.88 Å and 2 Si at 2.66 to 2.71 Å. The host's other largest moves are N by 0.37 Å.", "nearest_atoms_Å": ["Ag 0.00 0.00 0.00", "N -1.05 2.25 0.01", "Si 0.22 -2.48 0.01", "N 2.63 -0.22 0.01", "Si -2.42 1.12 0.01", "Si 2.25 1.50 0.01", "N -1.57 -2.28 0.01", "N 1.42 2.01 -1.44", "N 1.42 2.01 1.46", "N -2.48 0.17 -1.45", "N -2.47 0.17 1.47"]}, "Bader_charges_and_volumes_in_HSE06": "Ag -0.43 e and 21.1 Å³", "elastic_dipole_eV": {"HSE06": [13.7, 3.5, 7.1, 0.0, 0.0, 0.4], "DD-r²SCAN": [15.6, 3.5, 7.1, 0.0, 0.0, 0.7], "r²SCAN": [12.7, 5.6, 7.6, 0.0, 0.0, 0.4]}, "relaxation_volume_Å3": {"HSE06": 5.1, "DD-r²SCAN": 5.2, "r²SCAN": 5.5}, "relaxation_volume_with_the_Fermi_level_at_the_conduction_band_Å3": {"HSE06": 2.9, "DD-r²SCAN": 3.0, "r²SCAN": 3.2}, "slopes_of_the_formation_energy": {"meV_per_%_of_biaxial_strain": {"(0 0 1)": {"HSE06": -143, "DD-r²SCAN": -163, "r²SCAN": -153}}, "meV_per_%_of_strain_under_uniaxial_stress": {"[1 0 0]": {"HSE06": -113, "DD-r²SCAN": -133, "r²SCAN": -95}, "[1 1 0]": {"HSE06": -10, "DD-r²SCAN": -12, "r²SCAN": -24}, "[0 1 0]": {"HSE06": 0, "DD-r²SCAN": 5, "r²SCAN": -14}}}}], "levels": [{"transition": "(+1/0)", "above_the_valence_band_eV": {"HSE06": 4.49, "DD-r²SCAN": 5.21, "r²SCAN": 3.78}, "growth_of_its_distance_from_the_valence_band_meV_per_GPa": {"HSE06": 5, "DD-r²SCAN": 6, "r²SCAN": 6}, "growth_of_its_distance_from_the_conduction_band_meV_per_GPa": {"HSE06": 8, "DD-r²SCAN": 8, "r²SCAN": 8}}, {"transition": "(0/-1)", "above_the_valence_band_eV": {"HSE06": 4.68, "DD-r²SCAN": 5.41, "r²SCAN": 3.97}, "growth_of_its_distance_from_the_valence_band_meV_per_GPa": {"HSE06": 1, "DD-r²SCAN": 2, "r²SCAN": 2}, "growth_of_its_distance_from_the_conduction_band_meV_per_GPa": {"HSE06": 13, "DD-r²SCAN": 12, "r²SCAN": 12}}], "agreement_of_the_methods": "Each of the defect's volumes and slopes has 3 methods. Of the 16 that aren't close to zero, they differ on the sign of 1 (the uniaxial slope for the charge -1 on [0 1 0]), and their range is a median 8% of the largest size. They agree on the order of the charges' volumes.", "series_in_HSE06": {"hydrostatic_pressure": {"volume_change_%": [-1.5, 0.0, 1.5], "pressure_GPa": [3.96, 0.0, -3.74], "band_gap_eV": [5.837, 5.784, 5.731], "charge_+1": {"change_in_formation_energy_meV": [99, 0, -96], "the_same_at_the_conduction_band_meV": [153, 0, -149], "mean_distance_from_Ag_to_its_3_nearest_N_Å": [2.381, 2.389, 2.396]}, "charge_0": {"change_in_formation_energy_meV": [120, 0, -116], "mean_distance_from_Ag_to_its_3_nearest_N_Å": [2.523, 2.531, 2.538]}, "charge_-1": {"change_in_formation_energy_meV": [121, 0, -121], "mean_distance_from_Ag_to_its_3_nearest_N_Å": [2.622, 2.629, 2.635]}, "(+1/0)_above_the_valence_band_eV": [4.513, 4.492, 4.471], "(0/-1)_above_the_valence_band_eV": [4.682, 4.681, 4.676]}, "biaxial_strain_on_(0 0 1)": {"strain_%": [-2.0, -1.0, 0.0, 1.0, 2.0], "stress_GPa": [-12.24, -6.02, 0.0, 5.8, 11.34], "volume_change_per_unit_strain": 1.59, "band_gap_eV": [5.433, 5.61, 5.784, 5.918, 5.763], "rise_of_the_valence_top_beyond_its_mean_slope_meV": [2, 1, 0, 1, 4], "charge_+1": {"change_in_formation_energy_meV": [367, 175, 0, -160, -303], "the_same_at_the_conduction_band_meV": [16, 2, 0, -26, -324], "mean_distance_from_Ag_to_its_3_nearest_N_Å": [2.353, 2.37, 2.389, 2.407, 2.426]}, "charge_0": {"change_in_formation_energy_meV": [384, 186, 0, -175, -341], "mean_distance_from_Ag_to_its_3_nearest_N_Å": [2.494, 2.513, 2.531, 2.549, 2.569]}, "charge_-1": {"change_in_formation_energy_meV": [285, 141, 0, -139, -277], "mean_distance_from_Ag_to_its_3_nearest_N_Å": [2.595, 2.612, 2.629, 2.646, 2.662]}, "(+1/0)_above_the_valence_band_eV": [4.509, 4.503, 4.492, 4.477, 4.454], "(0/-1)_above_the_valence_band_eV": [4.581, 4.636, 4.681, 4.718, 4.745]}, "uniaxial_stress_along_[1 0 0]_unless_another_is_named": {"strain_%": [-1.0, 0.0, 1.0], "stress_GPa": [-3.38, 0.0, 3.43], "volume_change_per_unit_strain": 0.46, "band_gap_eV": [5.732, 5.784, 5.831], "charge_+1": {"change_in_formation_energy_meV": [55, 0, -42], "the_same_at_the_conduction_band_meV": [3, 0, 5], "mean_distance_from_Ag_to_its_3_nearest_N_Å": [2.384, 2.389, 2.394]}, "charge_0": {"change_in_formation_energy_meV": [52, 0, -52], "mean_distance_from_Ag_to_its_3_nearest_N_Å": [2.525, 2.531, 2.536]}, "charge_-1": {"direction": ["[0 1 0]", null, "[1 0 0]"], "change_in_formation_energy_meV": [-6, 0, -119], "mean_distance_from_Ag_to_its_3_nearest_N_Å": [2.618, 2.629, 2.628]}, "(+1/0)_above_the_valence_band_eV": [4.489, 4.492, 4.481], "(0/-1)_above_the_valence_band_eV": [4.622, 4.681, 4.614]}}, "run_times": ["HSE06 relaxation and search for lower states of the perfect supercell, in the DFT code (168 atoms): 25 s on one H200.", "HSE06 relaxation and search for lower states, in the DFT code, 3 runs (169 atoms): 23 to 26 s each on one H200.", "HSE06 relaxations and searches for lower states under strain of the perfect supercell, in the DFT code, 4 runs (168 atoms): 36 to 72 s each on one H200.", "HSE06 relaxations and searches for lower states under strain, in the DFT code, 3 runs (169 atoms): 134 to 146 s each on one H200.", "DD-r²SCAN relaxation and search for lower states of the perfect supercell, in the DFT code (168 atoms): 33 s on one H100.", "DD-r²SCAN relaxation and search for lower states, in the DFT code, 3 runs (169 atoms): 31 to 35 s each on one H200.", "r²SCAN relaxation and search for lower states of the perfect supercell, in the DFT code (168 atoms): 95 s on 8 vCPUs (AMD EPYC).", "r²SCAN relaxation and search for lower states, in the DFT code, 3 runs (169 atoms): 121 to 187 s each on 8 vCPUs (AMD EPYC, Intel Xeon)."]}